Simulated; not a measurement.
{"formula": "Ca2RuF8", "space_group": "C2/m", "property": "phonon spectrum", "method": {"name": "harmonic phonons by finite displacements in r²SCAN", "program": "Our DFT code for the forces and phonopy 4.13 for the dynamical matrices, with our own scripts for the force constants, their interpolation and the sums", "known_error": "In our tests of r²SCAN, 11 of 136 crystals with a measured structure had an imaginary mode, and in 7 crystals whose lowest mode was at 20i to 73i cm⁻¹, VASP's lay within 9 cm⁻¹ of it. Those tests had phonopy's usual interpolation, and not this one, which hasn't been tested against measurement. It's least sure for the softest sound waves, which it can make too stiff or too soft, above all in layers, chains or molecules."}, "notes": ["The force constants are from frozen waves at 6 distinct wavevectors, on a superlattice that is at least 9 Å across.", "The LO–TO splitting is from Born charges and ε∞ found by perturbation theory in our DFT code with PBEsol+U, on the crystal as relaxed in PBEsol+U, with a U of 3.5 eV on Ru, so the longitudinal modes and the highest frequency are less sure than the rest.", "The optical frequencies at Γ are without the shift of the longitudinal modes.", "The zone's boundary is listed only where a wave doubles the cell.", "A negative frequency is an imaginary one.", "Wavevectors q are in the reciprocal axes of the conventional cell.", "The remaining notes are on the crystal's structure and ground state.", "r²SCAN can choose the wrong magnetic order, or give one to a crystal that really has none."], "caution": "Some of these results are doubtful; see the notes after them.", "values": {"has_imaginary_modes": true, "most_imaginary_frequency_cm-1": -43, "most_imaginary_at": "q = (0, 0, 1/2)", "highest_frequency_cm-1": 722, "optical_frequencies_at_gamma_cm-1": [109, 121, 124, 134, 135, 173, 174, 180, 205, 213, 223, 225, 248, 251, 260, 264, 264, 279, 281, 283, 320, 322, 342, 369, 516, 517, 538, 547, 650, 658], "highest_longitudinal_frequency_at_gamma_cm-1": 722, "frequencies_at_zone_boundary_cm-1": {"q = (0, 0, 1/2)": [-43, 87, 113, 118, 131, 138, 146, 158, 168, 178, 185, 222, 225, 228, 230, 241, 249, 255, 259, 263, 279, 306, 307, 332, 345, 366, 368, 508, 525, 556, 580, 663, 676], "q = (1, 0, 1/2)": [-25, 55, 96, 127, 133, 145, 151, 170, 177, 177, 180, 208, 218, 222, 223, 237, 257, 257, 259, 264, 276, 295, 312, 321, 353, 363, 369, 517, 522, 537, 562, 667, 670], "q = (1/2, 1/2, 1/2)": [-24, 101, 116, 123, 128, 142, 144, 167, 177, 185, 188, 199, 212, 226, 234, 236, 239, 256, 265, 271, 280, 292, 319, 323, 339, 363, 368, 517, 522, 552, 568, 666, 672], "q = (1, 0, 0)": [50, 74, 93, 94, 102, 124, 139, 152, 155, 167, 182, 204, 207, 222, 226, 232, 247, 262, 279, 283, 286, 295, 314, 322, 331, 348, 357, 508, 541, 567, 567, 658, 679], "q = (1/2, 1/2, 0)": [63, 92, 93, 104, 119, 122, 127, 134, 149, 172, 192, 200, 206, 216, 226, 239, 252, 259, 264, 272, 290, 296, 297, 321, 336, 347, 386, 518, 540, 546, 578, 658, 673]}, "dispersion_cm-1": {"(ζ, 0, 0)": {"ζ = 0": [0, 0, 0, 109, 121, 125, 134, 135, 173, 180, 192, 205, 213, 225, 225, 248, 251, 260, 263, 264, 279, 281, 294, 322, 340, 342, 411, 517, 538, 547, 556, 658, 691], "ζ = 1/2*": [45, 60, 94, 110, 112, 117, 132, 145, 148, 162, 179, 206, 212, 223, 227, 237, 244, 255, 282, 285, 286, 292, 301, 320, 333, 345, 389, 507, 543, 556, 562, 658, 686], "ζ = 1": [50, 74, 93, 94, 102, 124, 139, 152, 155, 167, 182, 204, 207, 222, 226, 232, 247, 262, 279, 283, 286, 295, 314, 322, 331, 348, 357, 508, 541, 567, 567, 658, 679]}, "(0, ζ, 0)": {"ζ = 0": [0, 0, 0, 109, 121, 124, 134, 135, 173, 174, 180, 213, 222, 223, 235, 248, 251, 263, 264, 276, 279, 283, 310, 320, 322, 342, 369, 516, 538, 547, 604, 650, 658], "ζ = 1/2*": [29, 68, 104, 110, 116, 119, 126, 141, 165, 175, 196, 201, 210, 216, 227, 232, 246, 266, 271, 275, 286, 293, 305, 322, 330, 342, 372, 505, 544, 554, 590, 658, 662], "ζ = 1": [50, 74, 93, 94, 102, 124, 139, 152, 155, 167, 182, 204, 207, 222, 226, 232, 247, 262, 279, 283, 286, 295, 314, 322, 331, 348, 357, 508, 541, 567, 567, 658, 679]}, "(0, 0, ζ)": {"ζ = 0": [0, 0, 0, 109, 121, 134, 135, 137, 173, 175, 180, 205, 213, 225, 232, 248, 251, 260, 263, 279, 281, 283, 312, 322, 342, 350, 369, 517, 538, 547, 570, 658, 678], "ζ = 1/4*": [45, 69, 74, 106, 128, 136, 138, 156, 161, 179, 193, 212, 217, 222, 236, 242, 246, 253, 268, 271, 279, 294, 306, 329, 340, 359, 374, 510, 534, 549, 575, 661, 677], "ζ = 1/2": [-43, 87, 113, 118, 131, 138, 146, 158, 168, 178, 185, 222, 225, 228, 230, 241, 249, 255, 259, 263, 279, 306, 307, 332, 345, 366, 368, 508, 525, 556, 580, 663, 676]}}, "density_of_states": {"bin_width_cm-1": 40, "percent_of_modes": [1, 3, 8, 13, 9, 15, 13, 9, 8, 3, 0, 0, 3, 5, 3, 0, 5, 1, 0], "percent_imaginary": 0.5}, "mean_frequency_cm-1": null, "zero_point_energy_meV_per_atom": null, "vibrational_entropy_J_per_K_mol_atoms": null, "isochoric_heat_capacity_J_per_K_mol_atoms": null}, "structure": {"cell": {"a": 9.609, "b": 7.253, "c": 4.519, "beta": 109.64}, "sites": [["Ca", "4i", 0.3435, 0, 0.6399], ["Ru", "2a", 0, 0, 0], ["F", "4i", 0.1213, 0, 0.7551], ["F", "4i", 0.4095, 0, 0.1909], ["F", "8j", 0.1356, 0.182, 0.2662]], "relaxed_in": "r²SCAN", "starting_structure": "a guess, made by putting other elements into another crystal's structure, and relaxing or resizing it with learned potentials"}, "ground_state": {"method": "r²SCAN", "program": "our DFT code", "energy_above_hull_meV_per_atom": 0, "magnetic_order": "antiferromagnetic"}, "notes_on_the_results": {"notes": ["For the interpolation, each force constant, apart from the dipoles' part, which is summed by Ewald's method, is shared among its pair's periodic images, with weights that fall as the seventh power of their distance, and the shares are then adjusted to meet Born and Huang's conditions of rotational invariance and zero stress. That leaves the modes at the superlattice's own wavevectors as they were calculated.", "There are imaginary modes at 3 of the 6 wavevectors that were calculated. The lowest calculated mode is 43i cm⁻¹ at q = (0, 0, 1/2). It has 100% of its kinetic energy on F. F moves furthest. So the crystal would distort at 0 K, unless zero-point motion prevents it. Heat can make such a structure stable, which harmonic phonons can't show.", "The sums over the modes don't count as values, since they need every mode to be real. With every imaginary mode, which is 0.5% of all, taken as a real one of the same size, the sums over the zone give a mean frequency of 283 cm⁻¹, a zero-point energy of 52.6 meV per atom, and at 298 K an entropy of 24.0 and a heat capacity of 20.9 J/(K·mol of atoms). The lowest gap in the spectrum runs from 418 to 504 cm⁻¹.", "The forces are those of its calculated antiferromagnetic order at 0 K.", "The dispersion's lines are in the reciprocal axes of the conventional cell, and run from Γ up to the wave that doubles the primitive cell. A point with * is interpolated, which is least sure for the lowest branches, and can make a real mode imaginary, or an imaginary one real. At ζ = 0 the longitudinal modes have their shift for that direction. On a superlattice under 10 Å across, a low mode with * can be off by half or more, as one was in our test of HfVGe.", "The remaining notes are on the crystal's structure and ground state.", "Without a U, the gap in r²SCAN of a compound with moments on an open d shell can be several times too narrow.", "The ground state leaves out spin–orbit coupling, which is strong on Ru, and can change or remove the moments, and with them the order and any gap."]}, "run_times": {"this_property": ["Our DFT code, r²SCAN single point, 92 runs (spin-polarised): from 16 s (22 atoms, 96 k-points) to 2.0 min (44 atoms, 48 k-points) on 16 vCPUs, summing to 65 min.", "Our DFT code, PBEsol+U single point, 4 runs (22 atoms, spin-polarised): from 9 s (18 k-points, light settings) to 15 s (45 k-points) on 4 vCPUs (AMD EPYC), summing to 50 s.", "Our DFT code, PBEsol+U single point (22 atoms, 128 k-points, spin-polarised): 16 s on 16 vCPUs (AMD EPYC).", "Our DFT code, PBEsol+U search for the lowest filling of the orbitals, 2 runs (22 atoms, 12 k-points, spin-polarised, light settings): 10 to 43 s each on 4 vCPUs (AMD EPYC).", "Our DFT code, PBEsol+U relaxation (22 atoms, 45 k-points, spin-polarised, 6 steps): 12 s on 16 vCPUs (AMD EPYC).", "Our DFT code, PBEsol+U single point with band energies, 2 runs (22 atoms, 128 k-points, spin-polarised): 24 s (bands at 36 k-points) and 31 s (bands at 84 k-points) on 16 vCPUs (AMD EPYC).", "Our DFT code, PBEsol+U DFPT permittivity and Born charges with their ground state (22 atoms, 60 k-points, further k-points of its own for the field's response, spin-polarised): 52 s on 16 vCPUs (AMD EPYC).", "phonopy, phonon spectrum and thermal properties from given force constants (11 atoms): 4 s on 4 vCPUs (AMD EPYC).", "phonopy, phonon spectrum and thermal properties from given force constants (11 atoms): 23 s on 1 vCPU (Intel Xeon).", "phonopy, phonon density of states from given force constants (11 atoms): 8 s on 1 vCPU (Intel Xeon).", "phonopy, phonon dispersion from given force constants (11 atoms): 1 s on 1 vCPU (Intel Xeon).", "Together these used 18 vCPU-hours."]}}